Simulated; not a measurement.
{"reaction": "OsO4 + HF → OsO3(OH)F", "what": "Addition in the gas: the H–F bond of HF adds across Os=O, with F going to Os.", "about": "One reaction of two uncharged molecules in the gas. The first is a precursor for atomic layer or chemical vapour deposition, a fragment of one or the product of its earlier exchanges, and the other a co-reactant, etchant, by-product or radical that it may meet. Such reactions run where doses overlap, and are only analogues of those on a surface. The reaction was listed by rule, so the same pair may react faster in another way, and its molecules may never have been made. Each is taken as a monomer, though some, such as BH3 and many of Al's, dimerise. Formulas show which atoms are joined, and no multiple bonds.", "method": {"program": "PySCF 2.15.1, in Gaussian basis sets with density fitting. Elements beyond Kr have scalar-relativistic core potentials, and lighter ones no relativity.", "search": "The learned potential OrbMol-v2 searched each molecule's shapes, conformers and spins. It sought the path from random guesses with the bonds half made, and by drawing the free molecules together, and followed each saddle down on both sides. Isomers of one complex are taken to interconvert freely.", "structures": "The lowest few forms of each molecule and the lowest path's saddles were relaxed in ωB97X-D3(BJ), in def2-TZVP with def2-SVP on C and H. So were that path's intermediates, and the reactants' complex and the deepest one where the potential binds them by over 34 kJ/mol, in one whole spin. That functional also gave the harmonic vibrations (by finite differences), the dipoles, the Mayer bond orders and the Hirshfeld charges, whose free atoms are spherical, spin-restricted Hartree–Fock ones.", "energies": "Single points on those structures in def2-TZVPD, with no counterpoise correction. ωB97M-V is the main method, and each molecule has the spin that is lowest in it. Open shells are unrestricted, and so is a singlet saddle, pair's complex or molecule with a partly filled d shell, where ωB97X-D3(BJ) finds that lower. Those states were tested for stability only in that functional, from which the others start. The d⁰ molecules of Cr, Ru and Os were tested too, unless a doubt says otherwise, but are taken as open shells only where all four functionals prefer that by 8 kJ/mol or more, since exact exchange favours it. Other singlet molecules are restricted and untested. r²SCAN has no exact exchange, and usually puts barriers too low. Spin–orbit coupling is left out, but for the levels of free O, OH and halogen atoms, which are from separate first-order PBE0 runs in our DFT code.", "CCSD(T)": "On restricted Hartree–Fock orbitals with a frozen core, in def2-TZVPP, plus MP2's change on going to def2-QZVPP. It isn't extrapolated to a complete basis. Transition metals' outer s and p shells, and the d shells of Ga to Br and In to I, are correlated in these valence bases with no counterpoise correction, which overbinds their saddles and complexes (by up to 26 kJ/mol, or 39%, in a few tests in MP2).", "thermal_terms": "Ideal gases at 1 bar, of rigid rotors with unscaled harmonic vibrations, each in one conformer. The entropy of modes under about 100 cm⁻¹ is damped by Grimme's formula. All the methods share these terms.", "rates": "Transition-state theory from the free reactants over each saddle, with Eckart's tunnelling. That is in series with their meeting, as hard spheres 5 Å across, and with the products' parting, by detailed balance with such a meeting (or for a single product, with its falling apart at kT/h). They're forward rates, in the limit of high pressure, with any complex in a steady state. An error of 10 kJ/mol changes one eightfold at 300 °C. The shared entropies' error can be tenfold too, and isn't in the spread."}, "known_errors": ["Against measurements on small molecules, ωB97M-V missed three of our five marks. Its reaction enthalpies are off by 7 kJ/mol on average (8%) in 27 cases with no transition metal, which passed, and by 20 (24%) in 14 with one, which missed. Its 16 rates of abstraction are off threefold on average, which passed. Its 12 other rates are off twentyfold, and their changes between like cases by 106%, which missed. The worst are its only two of transition metals: Ti(NMe2)4 with NH3 is ten million times too slow, for no known reason, and Fe(CO)4 with H2, which changes spin, 20,000 times too fast. Its 20 activation energies are off by 7 kJ/mol (42%), which missed. In that order CCSD(T), which lacks that Ti case, is off by 6%, 16%, elevenfold, eightfold and 21%. Four more cases have no calculated rate. Nearly all the rates are of silanes and germanes, and none is of Mo, W, Ru, Rh or Ir, nor of an exchange between centres, a silylation, an addition to an oxo or a transfer of O.", "In 47 random cases with a rate, most of them small, a separate search from other random starts gave one over ten times higher in 1 (2%), by 300,000 times, and over ten times lower in 2.", "DFT refines only the potential's lowest saddle for a stage, unless that fails. "], "molecules": {"OsO4": {"spin": "singlet", "charges_e": ["Os +0.97"], "dipole_D": 0.0, "symmetry_number": 12}, "HF": {"spin": "singlet", "reacting_bonds": ["H–F 0.93 Å, order 0.97"], "dipole_D": 1.9, "symmetry_number": 1}, "OsO3(OH)F": {"spin": "singlet", "reacting_bonds": ["Os–F 1.95 Å, order 0.70", "H–O 0.97 Å, order 0.94"], "charges_e": ["Os +0.96"], "dipole_D": 0.75, "symmetry_number": 1}}, "the_parted_bond_in_the_product": "H–F 1.94 Å, order 0.03", "reaction_enthalpy_at_298_K_kJ_mol": {"ωB97M-V": 54.3, "PW6B95-D3(BJ)": 56.2, "PBE0-D3(BJ)": 56.0, "r²SCAN-D4": 40.6, "CCSD(T)": 63.2, "range": "22.6 kJ/mol, 42% of their mean size", "signs": "agree"}, "of_which_zero_point_kJ_mol": 12.4, "reaction_entropy_at_298_K_J_mol_K": -124.7, "ωB97M-V_reaction_free_energy_at_1_bar_kJ_mol": {"100 °C": 100.9, "200 °C": 113.5, "300 °C": 126.1, "400 °C": 138.6}, "paths": [{"whole_spin": "singlet", "tries": 192, "path": "The lowest found. A lower one may exist.", "stages": [{"saddle_between": "the reactants' complex and the product, by descents in DFT", "imaginary_mode_cm-1": "943i", "enthalpy_over_the_free_reactants_at_298_K_kJ_mol": {"ωB97M-V": 84.0, "PW6B95-D3(BJ)": 86.1, "PBE0-D3(BJ)": 82.1, "r²SCAN-D4": 66.6, "CCSD(T)": 91.3, "range": "24.7 kJ/mol, 30% of their mean size", "signs": "agree"}, "of_which_zero_point_kJ_mol": 1.2, "entropy_at_298_K_J_mol_K": -130.2, "parting": ["H–F 1.27 Å, order 0.35"], "forming": ["Os–F 2.19 Å, order 0.41", "H–O 1.13 Å, order 0.59"], "charge_on_the_first_reactants_atoms_e": 0.12, "structure_Å": "Os 0.00 0.00 0.00; O 0.38 1.63 0.01; O 1.19 -1.13 -0.75; O 0.18 -0.49 1.59; O -1.62 -0.25 -0.34; F 0.17 0.22 -2.17; H 0.96 -0.69 -1.76"}]}], "rates": {"°C": [100, 200, 300, 400], "log10_rate_constant_cm3_per_molecule_and_s": {"ωB97M-V": [-24.7, -22.2, -20.4, -19.2], "PW6B95-D3(BJ)": [-25.0, -22.4, -20.6, -19.4], "PBE0-D3(BJ)": [-24.5, -21.9, -20.3, -19.1], "r²SCAN-D4": [-22.3, -20.2, -18.9, -17.9], "CCSD(T)": [-25.7, -23.0, -21.1, -19.8], "range": [3.4, 2.8, 2.2, 1.9]}, "ωB97M-V_log10_chance_per_collision": [-15.4, -12.9, -11.3, -10.1], "ωB97M-V_limited_at_300_°C_by": "a saddle", "ωB97M-V_tunnelling_factor_at_the_highest_saddle": [1.8, 1.4, 1.3, 1.2]}, "doubts": ["A single product has to lose its energy in collisions, so at a reactor's low pressure the rate can be far lower, or the product may fall apart in another way."], "run_times": ["search over shapes, conformers and spins, with the learned potential OrbMol-v2, 3 runs (2 to 7 atoms): 12 to 18 s each on 4 vCPUs (AMD EPYC, Intel Xeon).", "ωB97X-D3(BJ) relaxations and vibrations, and single points in four functionals, in PySCF, 4 runs (5 to 7 atoms): 267 to 2,062 s each on 8 vCPUs (AMD EPYC, Intel Xeon).", "ωB97X-D3(BJ) relaxations and vibrations, and single points in four functionals, in PySCF (2 atoms): 10 s on 4 vCPUs (AMD EPYC).", "search for a reaction's path, with the learned potential OrbMol-v2, 2 runs (7 atoms): 94 to 207 s each on 16 vCPUs (AMD EPYC, Intel Xeon).", "ωB97X-D3(BJ) saddle search and vibrations, and single points in four functionals, in PySCF (7 atoms): 1,015 s on 8 vCPUs (AMD EPYC).", "CCSD(T) in a triple-zeta basis, and MP2 in that and a quadruple-zeta one, in PySCF, 3 runs (5 to 7 atoms): 226 to 850 s each on 8 vCPUs (AMD EPYC, Intel Xeon).", "CCSD(T) in a triple-zeta basis, and MP2 in that and a quadruple-zeta one, in PySCF (2 atoms): 4 s on 4 vCPUs (AMD EPYC)."]}